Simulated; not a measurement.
{"series": "Thermal ALD from RuH2(PF3)4 and Al(CH3CH(CH2)CH3)3", "what_changes": "the film or its face", "about": "These values are gathered from the members' own records, and the series may have further members that aren't given here. A pair of members is compared in the methods that have both. The methods disagree on it if two put it in opposite orders, each by more than any stated margin, and it's otherwise too close to tell if one is within that margin. Signs are counted likewise. A percentage is null where the mean size is within the margin. Agreement between methods doesn't show that they're right.", "quantities": [{"quantity": "the lowest temperature at which the precursor by itself goes on depositing its metal, or a carbide, nitride, oxide or phosphide of it, in K", "methods_and_checks": ["Our own mean-field simulations of thermal ALD on one face of the film, every 25 °C from 50 to 650 °C, with rate constants from plane-wave DFT: rev-vdW-DF2's structures and vibrations, and each functional's single points. Doses are 10 Pa of the precursor for 2 s and 100 Pa of each co-reactant for 10 s. optB88-vdW is close kin to rev-vdW-DF2, and RPBE has no dispersion, which can give a molecule a false barrier to landing. The model has only the film's own surface and buries free carbon only where a quantity says so, so it can miss the decomposition that ends a real window. It assumes that by-products never return, so that an uphill cycle can run, that a dose of Si or B limits itself, and that just one layer of a compound film can react in a cycle, and mixes freely. It also assumes that H and a co-reactant's own species don't crowd the precursor's, though in DFT's layers they do. Many windows rest on that, so a note gives rev-vdW-DF2's value with shared crowding where it differs. Each cycle has its own list of steps, whose choice can change a carbon-bearing precursor's growth hundreds of times, and decide whether there is any. A full layer can jam, since a step's products need their whole size in it, which can give a false lack of growth. Growth can be very sensitive to those sizes: making one residue 7% smaller cut one cycle's a hundredfold, and giving fragments that differ only in H their own sizes, in place of one, moved some onsets by over 200 K, in several functionals alike. Growth counts as the film's where it's near its composition, the precursor doesn't go on depositing with its residues, and no one foreign solid stays favoured, with over one atom a nm² of its foreign elements on the face, through all the doses (in unlimited growth, the precursor's) of the last cycle, or of most of the last ones where they swing. One usually is after some dose, so a real film may be impure. Growth doesn't count as self-limited where a longer dose of the precursor, or of a co-reactant with Al or Zn, was found to raise the deposit steeply, to several layers. All four functionals put every checked deposition from a halide, a carbonyl or RuO4 too far uphill, by about half of its enthalpy's mean size, so a lack of growth, or etching, may be false even where they agree. This model missed our pass mark against published processes (70% of each outcome right, and temperatures within 50 K, better than guessing their median and 75% in order). So did an earlier version, whose cases guided its changes. It ran at its own doses, on flat faces, and is fitted to no case, but wasn't built blind to any. Growth counted, self-limited or not, at any temperature that the paper tried, unless one foreign solid stayed favoured. The figures are rev-vdW-DF2's. Its new cases are too few for a pass. Of 6 processes that grew the metal, it grew it in 3, but all of those are just old cases with one more dose. In 6 that grew an oxide or a nitride, it grew no metal, but nothing else either. For 7 precursors, its temperatures of decomposition were a mean 219 K from the published ones (42% of the absolute temperature; +162 K with its sign), or 120 K (23%; +40 K) if their carbon can become graphite, against 85 K for guessing their median. Many of the published ones are only upper bounds, and one is disputed. On the old cases, which are no test of the changes, it grew the metal in 19 of the 24 that did (RPBE in 4, and rev-vdW-DF2 in 2 if every adsorbate crowds every other), and wrongly in 3 of the 11 that didn't. It was off by 78 K (16%; +58 K) in 18 lowest reported temperatures of growth, against 47 K for guessing, and by 267 K (50%; +255 K) in 8 of decomposition, or 126 K (24%; +37 K) with graphite, against 86 K. Temperatures outside 50 to 650 °C count as those ends, and without graphite 9 of the 15 precursors didn't decompose below 650 °C. Most of the processes that grew the metal burn the ligands of Ru, Rh or Ir, and none confirms the model's growth from a chloride, or of a silicide or an aluminide. The model also missed our pass mark on published processes for Co, Cu, Ni, Pt, W and four nitrides, with no silicide or aluminide among them. They were listed beforehand, but the model was then changed after runs on closely related cycles, and a few weren't calculated. In rev-vdW-DF2 it grew the metal in 13 of 15 that did (7 if every adsorbate crowds every other, and 4 in RPBE), though two of those were only a Cu precursor's own decomposition. The count stayed at 13 until more of nitrogen's steps were added, which made it 14, but that came after these results had been seen, so the gain is no test. It grew the metal in just 2 of 12 more that had been set aside as poorer tests. It grew a conducting nitride in 2 of 10 that did, and only from 450 °C. Of 28 that gave an oxide, another nitride or nothing, it wrongly grew the conductor in 11 (4 with that crowding), and nothing in 14. With O₂ or O₃ as the only co-reactant, all 12 processes of Co, Cu, Ni and W really gave oxides, but it gave the metal in 7. It was off by a mean 122 K (23% of the absolute temperature; +89 K with its sign) in 11 lowest reported temperatures of growth, most of all on the nitrides, against 79 K for guessing their median. In 11 temperatures of decomposition, many only bounds and none on Cu or Ni, it was off by 264 K (51%; +264 K), or 135 K (26%; +84 K) with graphite, against 66 K. Those figures count as 650 °C the 2 that didn't grow below that, and the 7 that didn't decompose (1 with graphite)."], "members": [{"member": "RuAl(100)", "note": "None up to 923 K in RPBE. With shared crowding, 698 K. Any metal from the precursor by itself grows at this compound face's rates, though it would soon cover the face, so such growth may be false. AlF3 leaves as fast as its vapour pressure in the model allows at 425 °C in optB88-vdW. That rate is an upper bound, and the pressure can be several powers of ten off, so any etching, onset or end of growth there is unsure.", "rev-vdW-DF2": 673.0, "r²SCAN+rVV10": 723.0, "optB88-vdW": 798.0}, {"member": "RuAl(110)", "note": "None up to 923 K in RPBE. With shared crowding, 623 K. Any metal from the precursor by itself grows at this compound face's rates, though it would soon cover the face, so such growth may be false.", "rev-vdW-DF2": 398.0, "r²SCAN+rVV10": 448.0, "optB88-vdW": 373.0}], "agreement": {"margin": 25.0, "all methods": {"on_each_member's_sign": {"agree": 2, "disagree": 0}, "on_each_pair's_order": {"agree": 1, "disagree": 0}}, "r²SCAN+rVV10 against rev-vdW-DF2": {"on_each_member's_sign": {"agree": 2, "disagree": 0}, "on_each_pair's_order": {"agree": 1, "disagree": 0}, "mean_difference": 50.0, "mean_absolute_difference_as_percent_of_the_mean_size": 9.3, "mean_absolute_difference_in_changes_between_members_as_percent_of_their_mean_size": 0.0}, "optB88-vdW against rev-vdW-DF2": {"on_each_member's_sign": {"agree": 2, "disagree": 0}, "on_each_pair's_order": {"agree": 1, "disagree": 0}, "mean_difference": 50.0, "mean_absolute_difference_as_percent_of_the_mean_size": 14.0, "mean_absolute_difference_in_changes_between_members_as_percent_of_their_mean_size": 54.5}}}, {"quantity": "the width of the film's window of self-limited growth up to 400 °C, in K (25 for each temperature in it)", "methods_and_checks": ["Our own mean-field simulations of thermal ALD on one face of the film, every 25 °C from 50 to 650 °C, with rate constants from plane-wave DFT: rev-vdW-DF2's structures and vibrations, and each functional's single points. Doses are 10 Pa of the precursor for 2 s and 100 Pa of each co-reactant for 10 s. optB88-vdW is close kin to rev-vdW-DF2, and RPBE has no dispersion, which can give a molecule a false barrier to landing. The model has only the film's own surface and buries free carbon only where a quantity says so, so it can miss the decomposition that ends a real window. It assumes that by-products never return, so that an uphill cycle can run, that a dose of Si or B limits itself, and that just one layer of a compound film can react in a cycle, and mixes freely. It also assumes that H and a co-reactant's own species don't crowd the precursor's, though in DFT's layers they do. Many windows rest on that, so a note gives rev-vdW-DF2's value with shared crowding where it differs. Each cycle has its own list of steps, whose choice can change a carbon-bearing precursor's growth hundreds of times, and decide whether there is any. A full layer can jam, since a step's products need their whole size in it, which can give a false lack of growth. Growth can be very sensitive to those sizes: making one residue 7% smaller cut one cycle's a hundredfold, and giving fragments that differ only in H their own sizes, in place of one, moved some onsets by over 200 K, in several functionals alike. Growth counts as the film's where it's near its composition, the precursor doesn't go on depositing with its residues, and no one foreign solid stays favoured, with over one atom a nm² of its foreign elements on the face, through all the doses (in unlimited growth, the precursor's) of the last cycle, or of most of the last ones where they swing. One usually is after some dose, so a real film may be impure. Growth doesn't count as self-limited where a longer dose of the precursor, or of a co-reactant with Al or Zn, was found to raise the deposit steeply, to several layers. All four functionals put every checked deposition from a halide, a carbonyl or RuO4 too far uphill, by about half of its enthalpy's mean size, so a lack of growth, or etching, may be false even where they agree. This model missed our pass mark against published processes (70% of each outcome right, and temperatures within 50 K, better than guessing their median and 75% in order). So did an earlier version, whose cases guided its changes. It ran at its own doses, on flat faces, and is fitted to no case, but wasn't built blind to any. Growth counted, self-limited or not, at any temperature that the paper tried, unless one foreign solid stayed favoured. The figures are rev-vdW-DF2's. Its new cases are too few for a pass. Of 6 processes that grew the metal, it grew it in 3, but all of those are just old cases with one more dose. In 6 that grew an oxide or a nitride, it grew no metal, but nothing else either. For 7 precursors, its temperatures of decomposition were a mean 219 K from the published ones (42% of the absolute temperature; +162 K with its sign), or 120 K (23%; +40 K) if their carbon can become graphite, against 85 K for guessing their median. Many of the published ones are only upper bounds, and one is disputed. On the old cases, which are no test of the changes, it grew the metal in 19 of the 24 that did (RPBE in 4, and rev-vdW-DF2 in 2 if every adsorbate crowds every other), and wrongly in 3 of the 11 that didn't. It was off by 78 K (16%; +58 K) in 18 lowest reported temperatures of growth, against 47 K for guessing, and by 267 K (50%; +255 K) in 8 of decomposition, or 126 K (24%; +37 K) with graphite, against 86 K. Temperatures outside 50 to 650 °C count as those ends, and without graphite 9 of the 15 precursors didn't decompose below 650 °C. Most of the processes that grew the metal burn the ligands of Ru, Rh or Ir, and none confirms the model's growth from a chloride, or of a silicide or an aluminide. The model also missed our pass mark on published processes for Co, Cu, Ni, Pt, W and four nitrides, with no silicide or aluminide among them. They were listed beforehand, but the model was then changed after runs on closely related cycles, and a few weren't calculated. In rev-vdW-DF2 it grew the metal in 13 of 15 that did (7 if every adsorbate crowds every other, and 4 in RPBE), though two of those were only a Cu precursor's own decomposition. The count stayed at 13 until more of nitrogen's steps were added, which made it 14, but that came after these results had been seen, so the gain is no test. It grew the metal in just 2 of 12 more that had been set aside as poorer tests. It grew a conducting nitride in 2 of 10 that did, and only from 450 °C. Of 28 that gave an oxide, another nitride or nothing, it wrongly grew the conductor in 11 (4 with that crowding), and nothing in 14. With O₂ or O₃ as the only co-reactant, all 12 processes of Co, Cu, Ni and W really gave oxides, but it gave the metal in 7. It was off by a mean 122 K (23% of the absolute temperature; +89 K with its sign) in 11 lowest reported temperatures of growth, most of all on the nitrides, against 79 K for guessing their median. In 11 temperatures of decomposition, many only bounds and none on Cu or Ni, it was off by 264 K (51%; +264 K), or 135 K (26%; +84 K) with graphite, against 66 K. Those figures count as 650 °C the 2 that didn't grow below that, and the 7 that didn't decompose (1 with graphite)."], "members": [{"member": "RuAl(100)", "note": "Any metal from the precursor by itself grows at this compound face's rates, though it would soon cover the face, so such growth may be false. AlF or AlF3 leaves as fast as its vapour pressure in the model allows at 300 to 375 °C in rev-vdW-DF2; 425 to 550 °C in r²SCAN+rVV10; 275 to 375 and 425 °C in optB88-vdW. That rate is an upper bound, and the pressure can be several powers of ten off, so any etching, onset or end of growth there is unsure. In rev-vdW-DF2 at 375 to 400 °C a dose converts or removes nearly all of the main solid in the one layer within reach, so with a deeper reach it might go on.", "rev-vdW-DF2": 0.0, "r²SCAN+rVV10": 0.0, "optB88-vdW": 0.0, "RPBE": 0.0}, {"member": "RuAl(110)", "note": "Any metal from the precursor by itself grows at this compound face's rates, though it would soon cover the face, so such growth may be false.", "rev-vdW-DF2": 0.0, "r²SCAN+rVV10": 0.0, "optB88-vdW": 0.0, "RPBE": 0.0}], "agreement": {"margin": 25.0, "all methods but RPBE": {"on_each_member's_sign": {"agree": 0, "disagree": 0, "too_close_to_tell": 2}, "on_each_pair's_order": {"agree": 0, "disagree": 0, "too_close_to_tell": 1}}, "all methods": {"on_each_member's_sign": {"agree": 0, "disagree": 0, "too_close_to_tell": 2}, "on_each_pair's_order": {"agree": 0, "disagree": 0, "too_close_to_tell": 1}}, "r²SCAN+rVV10 against rev-vdW-DF2": {"on_each_member's_sign": {"agree": 0, "disagree": 0, "too_close_to_tell": 2}, "on_each_pair's_order": {"agree": 0, "disagree": 0, "too_close_to_tell": 1}, "mean_difference": 0.0, "mean_absolute_difference_as_percent_of_the_mean_size": null, "mean_absolute_difference_in_changes_between_members_as_percent_of_their_mean_size": null}, "optB88-vdW against rev-vdW-DF2": {"on_each_member's_sign": {"agree": 0, "disagree": 0, "too_close_to_tell": 2}, "on_each_pair's_order": {"agree": 0, "disagree": 0, "too_close_to_tell": 1}, "mean_difference": 0.0, "mean_absolute_difference_as_percent_of_the_mean_size": null, "mean_absolute_difference_in_changes_between_members_as_percent_of_their_mean_size": null}, "RPBE against rev-vdW-DF2": {"on_each_member's_sign": {"agree": 0, "disagree": 0, "too_close_to_tell": 2}, "on_each_pair's_order": {"agree": 0, "disagree": 0, "too_close_to_tell": 1}, "mean_difference": 0.0, "mean_absolute_difference_as_percent_of_the_mean_size": null, "mean_absolute_difference_in_changes_between_members_as_percent_of_their_mean_size": null}}}]}